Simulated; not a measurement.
{"series": "Thermal ALD on Rh(111) with NH3 and then H2", "what_changes": "the metal's precursor", "about": "These values are gathered from the members' own records, and the series may have further members that aren't given here. A pair of members is compared in the methods that have both. The methods disagree on it if two put it in opposite orders, each by more than any stated margin, and it's otherwise too close to tell if one is within that margin. Signs are counted likewise. A percentage is null where the mean size is within the margin. Agreement between methods doesn't show that they're right.", "quantities": [{"quantity": "the lowest temperature at which the film grows, limited or not, in K", "methods_and_checks": ["Our own mean-field simulations of thermal ALD on one face of the film, every 25 °C from 50 to 650 °C, with rate constants from plane-wave DFT: rev-vdW-DF2's structures and vibrations, and each functional's single points. Doses are 10 Pa of the precursor for 2 s and 100 Pa of each co-reactant for 10 s. optB88-vdW is close kin to rev-vdW-DF2, and RPBE has no dispersion, which can give a molecule a false barrier to landing. The model has only the film's own surface and buries free carbon only where a quantity says so, so it can miss the decomposition that ends a real window. It assumes that by-products never return, so that an uphill cycle can run, that a dose of Si or B limits itself, and that just one layer of a compound film can react in a cycle, and mixes freely. It also assumes that H and a co-reactant's own species don't crowd the precursor's, though in DFT's layers they do. Many windows rest on that, so a note gives rev-vdW-DF2's value with shared crowding where it differs. Each cycle has its own list of steps, whose choice can change a carbon-bearing precursor's growth hundreds of times, and decide whether there is any. A full layer can jam, since a step's products need their whole size in it, which can give a false lack of growth. Growth can be very sensitive to those sizes: making one residue 7% smaller cut one cycle's a hundredfold, and giving fragments that differ only in H their own sizes, in place of one, moved some onsets by over 200 K, in several functionals alike. Growth counts as the film's where it's near its composition, the precursor doesn't go on depositing with its residues, and no one foreign solid stays favoured, with over one atom a nm² of its foreign elements on the face, through all the doses (in unlimited growth, the precursor's) of the last cycle, or of most of the last ones where they swing. One usually is after some dose, so a real film may be impure. Growth doesn't count as self-limited where a longer dose of the precursor, or of a co-reactant with Al or Zn, was found to raise the deposit steeply, to several layers. All four functionals put every checked deposition from a halide, a carbonyl or RuO4 too far uphill, by about half of its enthalpy's mean size, so a lack of growth, or etching, may be false even where they agree. This model missed our pass mark against published processes (70% of each outcome right, and temperatures within 50 K, better than guessing their median and 75% in order). So did an earlier version, whose cases guided its changes. It ran at its own doses, on flat faces, and is fitted to no case, but wasn't built blind to any. Growth counted, self-limited or not, at any temperature that the paper tried, unless one foreign solid stayed favoured. The figures are rev-vdW-DF2's. Its new cases are too few for a pass. Of 6 processes that grew the metal, it grew it in 3, but all of those are just old cases with one more dose. In 6 that grew an oxide or a nitride, it grew no metal, but nothing else either. For 7 precursors, its temperatures of decomposition were a mean 219 K from the published ones (42% of the absolute temperature; +162 K with its sign), or 120 K (23%; +40 K) if their carbon can become graphite, against 85 K for guessing their median. Many of the published ones are only upper bounds, and one is disputed. On the old cases, which are no test of the changes, it grew the metal in 19 of the 24 that did (RPBE in 4, and rev-vdW-DF2 in 2 if every adsorbate crowds every other), and wrongly in 3 of the 11 that didn't. It was off by 78 K (16%; +58 K) in 18 lowest reported temperatures of growth, against 47 K for guessing, and by 267 K (50%; +255 K) in 8 of decomposition, or 126 K (24%; +37 K) with graphite, against 86 K. Temperatures outside 50 to 650 °C count as those ends, and without graphite 9 of the 15 precursors didn't decompose below 650 °C. Most of the processes that grew the metal burn the ligands of Ru, Rh or Ir, and none confirms the model's growth from a chloride, or of a silicide or an aluminide. The model also missed our pass mark on published processes for Co, Cu, Ni, Pt, W and four nitrides, with no silicide or aluminide among them. They were listed beforehand, but the model was then changed after runs on closely related cycles, and a few weren't calculated. In rev-vdW-DF2 it grew the metal in 13 of 15 that did (7 if every adsorbate crowds every other, and 4 in RPBE), though two of those were only a Cu precursor's own decomposition. The count stayed at 13 until more of nitrogen's steps were added, which made it 14, but that came after these results had been seen, so the gain is no test. It grew the metal in just 2 of 12 more that had been set aside as poorer tests. It grew a conducting nitride in 2 of 10 that did, and only from 450 °C. Of 28 that gave an oxide, another nitride or nothing, it wrongly grew the conductor in 11 (4 with that crowding), and nothing in 14. With O₂ or O₃ as the only co-reactant, all 12 processes of Co, Cu, Ni and W really gave oxides, but it gave the metal in 7. It was off by a mean 122 K (23% of the absolute temperature; +89 K with its sign) in 11 lowest reported temperatures of growth, most of all on the nitrides, against 79 K for guessing their median. In 11 temperatures of decomposition, many only bounds and none on Cu or Ni, it was off by 264 K (51%; +264 K), or 135 K (26%; +84 K) with graphite, against 66 K. Those figures count as 650 °C the 2 that didn't grow below that, and the 7 that didn't decompose (1 with graphite)."], "members": [{"member": "Rh(C2H4)2(acac)", "note": "None up to 923 K in RPBE. With shared crowding, 473 K. The cycles already deposit from 398 K in optB88-vdW (solid C), and only the favouring of that solid keeps this from counting. How much of it would form wasn't calculated. At 275 °C rev-vdW-DF2 favours solid C after Rh(C2H4)2(acac), by 1.03 eV an atom; and C after NH3, by 0.94 eV an atom. The model keeps such atoms on top, for another dose to remove, so a real film may be less pure, or that solid. The precursor's carbon has no sink in the model's main runs, so any that stays shuts the face, and limits the growth by assumption. A lack of deposition by the precursor alone, or a window's upper end, is therefore no sign that it's stable. Only bare C atoms and chains become graphite, so any other fragments can jam the face, and delay that by over 100 K.", "rev-vdW-DF2": 398.0, "r²SCAN+rVV10": 448.0, "optB88-vdW": 448.0}, {"member": "Rh(C2H4)2Cp", "note": "None up to 923 K in RPBE. With shared crowding, 598 K. The cycles already deposit from 498 K in rev-vdW-DF2 (solid C) and 473 K in optB88-vdW (solid C), and only the favouring of that solid keeps this from counting. How much of it would form wasn't calculated. At 350 °C rev-vdW-DF2 favours solid C after Rh(C2H4)2Cp, by 0.92 eV an atom; and C after NH3, by 0.55 eV an atom. The model keeps such atoms on top, for another dose to remove, so a real film may be less pure, or that solid. The precursor's carbon has no sink in the model's main runs, so any that stays shuts the face, and limits the growth by assumption. A lack of deposition by the precursor alone, or a window's upper end, is therefore no sign that it's stable. In the other limit, if its carbon can also become graphite with no barrier, which may be too easy, the precursor alone first goes on depositing at 350 °C in rev-vdW-DF2. Only bare C atoms and chains become graphite, so any other fragments can jam the face, and delay that by over 100 K. At 200 °C in r²SCAN+rVV10 the cycles don't settle, but swing, and their mean is given. Such swings need the model's uniform layer, and may not be real.", "rev-vdW-DF2": 573.0, "r²SCAN+rVV10": 473.0, "optB88-vdW": 573.0}, {"member": "Rh(CH2CHCH2)(CO)2", "note": "The cycles already deposit from 348 K in RPBE (solid C), and only the favouring of that solid keeps this from counting. How much of it would form wasn't calculated. At 200 °C rev-vdW-DF2 favours solid C after Rh(CH2CHCH2)(CO)2, by 1.19 eV an atom; and C after NH3, by 1.06 eV an atom. The model keeps such atoms on top, for another dose to remove, so a real film may be less pure, or that solid. The precursor's carbon has no sink in the model's main runs, so any that stays shuts the face, and limits the growth by assumption. A lack of deposition by the precursor alone, or a window's upper end, is therefore no sign that it's stable. In the other limit, if its carbon can also become graphite with no barrier, which may be too easy, the precursor alone first goes on depositing at 200 °C in rev-vdW-DF2. Only bare C atoms and chains become graphite, so any other fragments can jam the face, and delay that by over 100 K.", "rev-vdW-DF2": 373.0, "r²SCAN+rVV10": 398.0, "optB88-vdW": 348.0, "RPBE": 423.0}, {"member": "Rh(CH2CHCH2)3", "note": "Perhaps lower in rev-vdW-DF2, r²SCAN+rVV10, optB88-vdW and RPBE. At 250 °C rev-vdW-DF2 favours solid C after Rh(CH2CHCH2)3, by 1.16 eV an atom; and C after NH3, by 1.05 eV an atom. The model keeps such atoms on top, for another dose to remove, so a real film may be less pure, or that solid. As the precursor lands, a ligand already lets go of much of its hold on the metal, so its binding includes that, and its first barriers aren't those of the whole molecule. Whether a search finds such a form is partly chance, and can make similar precursors' binding differ by over 2 eV. The precursor's carbon has no sink in the model's main runs, so any that stays shuts the face, and limits the growth by assumption. A lack of deposition by the precursor alone, or a window's upper end, is therefore no sign that it's stable. Only bare C atoms and chains become graphite, so any other fragments can jam the face, and delay that by over 100 K."}, {"member": "Rh(CH2CHCHCH2)Cp", "note": "Perhaps lower in r²SCAN+rVV10 and RPBE. The cycles already deposit from 398 K in rev-vdW-DF2 (solid C) and 423 K in optB88-vdW (solid C), and only the favouring of that solid keeps this from counting. How much of it would form wasn't calculated. At 350 °C rev-vdW-DF2 favours solid C after Rh(CH2CHCHCH2)Cp, by 0.97 eV an atom; and C after NH3, by 0.96 eV an atom. The model keeps such atoms on top, for another dose to remove, so a real film may be less pure, or that solid. As the precursor lands, a ligand already lets go of much of its hold on the metal, so its binding includes that, and its first barriers aren't those of the whole molecule. Whether a search finds such a form is partly chance, and can make similar precursors' binding differ by over 2 eV. The precursor's carbon has no sink in the model's main runs, so any that stays shuts the face, and limits the growth by assumption. A lack of deposition by the precursor alone, or a window's upper end, is therefore no sign that it's stable. In the other limit, if its carbon can also become graphite with no barrier, which may be too easy, the precursor alone first goes on depositing at 450 °C in rev-vdW-DF2. Only bare C atoms and chains become graphite, so any other fragments can jam the face, and delay that by over 100 K. ", "rev-vdW-DF2": 448.0, "optB88-vdW": 598.0}, {"member": "Rh(EtCp)(CO)2", "note": "None up to 923 K in RPBE. With shared crowding, 623 K. The cycles already deposit from 348 K in RPBE (solid C), and only the favouring of that solid keeps this from counting. How much of it would form wasn't calculated. At 350 °C rev-vdW-DF2 favours solid C after Rh(EtCp)(CO)2, by 0.94 eV an atom; and C after NH3, by 0.93 eV an atom. The model keeps such atoms on top, for another dose to remove, so a real film may be less pure, or that solid. The precursor's carbon has no sink in the model's main runs, so any that stays shuts the face, and limits the growth by assumption. A lack of deposition by the precursor alone, or a window's upper end, is therefore no sign that it's stable. In the other limit, if its carbon can also become graphite with no barrier, which may be too easy, the precursor alone first goes on depositing at 325 °C in rev-vdW-DF2. Only bare C atoms and chains become graphite, so any other fragments can jam the face, and delay that by over 100 K.", "rev-vdW-DF2": 398.0, "r²SCAN+rVV10": 423.0, "optB88-vdW": 373.0}, {"member": "Rh(EtCp)(chd)", "note": "None up to 923 K in RPBE. With shared crowding, 598 K. The cycles already deposit from 548 K in rev-vdW-DF2 (solid C) and 523 K in optB88-vdW (solid C), and only the favouring of that solid keeps this from counting. How much of it would form wasn't calculated. At 350 °C rev-vdW-DF2 favours solid C after Rh(EtCp)(chd), by 0.81 eV an atom; and C after NH3, by 0.78 eV an atom. The model keeps such atoms on top, for another dose to remove, so a real film may be less pure, or that solid. The precursor's carbon has no sink in the model's main runs, so any that stays shuts the face, and limits the growth by assumption. A lack of deposition by the precursor alone, or a window's upper end, is therefore no sign that it's stable. In the other limit, if its carbon can also become graphite with no barrier, which may be too easy, the precursor alone first goes on depositing at 325 °C in rev-vdW-DF2. Only bare C atoms and chains become graphite, so any other fragments can jam the face, and delay that by over 100 K.", "rev-vdW-DF2": 573.0, "r²SCAN+rVV10": 573.0, "optB88-vdW": 573.0}, {"member": "Rh(EtCp)(cod)", "note": "None up to 923 K in RPBE. With shared crowding, 673 K. The cycles already deposit from 523 K in optB88-vdW (solid C), and only the favouring of that solid keeps this from counting. How much of it would form wasn't calculated. At 375 °C rev-vdW-DF2 favours solid C after Rh(EtCp)(cod), by 0.82 eV an atom; and C after NH3, by 0.72 eV an atom. The model keeps such atoms on top, for another dose to remove, so a real film may be less pure, or that solid. The precursor's carbon has no sink in the model's main runs, so any that stays shuts the face, and limits the growth by assumption. A lack of deposition by the precursor alone, or a window's upper end, is therefore no sign that it's stable. In the other limit, if its carbon can also become graphite with no barrier, which may be too easy, the precursor alone first goes on depositing at 325 °C in rev-vdW-DF2. Only bare C atoms and chains become graphite, so any other fragments can jam the face, and delay that by over 100 K. At 225 to 250 °C in r²SCAN+rVV10; 250 °C in optB88-vdW the cycles don't settle, but swing, and their mean is given. Such swings need the model's uniform layer, and may not be real.", "rev-vdW-DF2": 548.0, "r²SCAN+rVV10": 573.0, "optB88-vdW": 548.0}, {"member": "Rh(Me-amd)(CO)2", "note": "With shared crowding, 598 K. The cycles already deposit from 548 K in optB88-vdW (solid C), and only the favouring of that solid keeps this from counting. How much of it would form wasn't calculated. The model keeps such atoms on top, for another dose to remove, so a real film may be less pure, or that solid. That run has only the shared steps, and may crowd the precursor's own O, N or Si differently, so either result may be false. The precursor's carbon has no sink in the model's main runs, so any that stays shuts the face, and limits the growth by assumption. A lack of deposition by the precursor alone, or a window's upper end, is therefore no sign that it's stable. In the other limit, if its carbon can also become graphite with no barrier, which may be too easy, the precursor alone first goes on depositing at 275 °C in rev-vdW-DF2. Only bare C atoms and chains become graphite, so any other fragments can jam the face, and delay that by over 100 K. Only thresholds tell the two apart, so it may still rise in step with the dose.", "rev-vdW-DF2": 548.0, "r²SCAN+rVV10": 573.0, "optB88-vdW": 573.0, "RPBE": 348.0}, {"member": "Rh(MeCp)(chd)", "note": "None up to 923 K in RPBE. With shared crowding, 673 K. The cycles already deposit from 598 K in rev-vdW-DF2 (solid C) and 598 K in optB88-vdW (solid C), and only the favouring of that solid keeps this from counting. How much of it would form wasn't calculated. At 400 °C rev-vdW-DF2 favours solid C after Rh(MeCp)(chd), by 1.04 eV an atom. The model keeps such atoms on top, for another dose to remove, so a real film may be less pure, or that solid. The precursor's carbon has no sink in the model's main runs, so any that stays shuts the face, and limits the growth by assumption. A lack of deposition by the precursor alone, or a window's upper end, is therefore no sign that it's stable. In the other limit, if its carbon can also become graphite with no barrier, which may be too easy, the precursor alone first goes on depositing at 375 °C in rev-vdW-DF2. Only bare C atoms and chains become graphite, so any other fragments can jam the face, and delay that by over 100 K.", "rev-vdW-DF2": 648.0, "r²SCAN+rVV10": 598.0, "optB88-vdW": 648.0}, {"member": "Rh(acac)(CO)2", "note": "With shared crowding, 473 K. The cycles already deposit from 398 K in optB88-vdW (solid C) and 473 K in RPBE (solid C), and only the favouring of that solid keeps this from counting. How much of it would form wasn't calculated. At 225 °C rev-vdW-DF2 favours solid C after Rh(acac)(CO)2, by 1.14 eV an atom; and C after NH3, by 1.14 eV an atom. The model keeps such atoms on top, for another dose to remove, so a real film may be less pure, or that solid. The precursor's carbon has no sink in the model's main runs, so any that stays shuts the face, and limits the growth by assumption. A lack of deposition by the precursor alone, or a window's upper end, is therefore no sign that it's stable. Only bare C atoms and chains become graphite, so any other fragments can jam the face, and delay that by over 100 K.", "rev-vdW-DF2": 398.0, "r²SCAN+rVV10": 448.0, "optB88-vdW": 473.0, "RPBE": 698.0}, {"member": "Rh(acac)(cod)", "note": "None up to 923 K in RPBE. With shared crowding, 673 K. The cycles already deposit from 573 K in rev-vdW-DF2 (solid C) and 523 K in optB88-vdW (solid C), and only the favouring of that solid keeps this from counting. How much of it would form wasn't calculated. At 375 °C rev-vdW-DF2 favours solid C after Rh(acac)(cod), by 0.91 eV an atom. The model keeps such atoms on top, for another dose to remove, so a real film may be less pure, or that solid. The precursor's carbon has no sink in the model's main runs, so any that stays shuts the face, and limits the growth by assumption. A lack of deposition by the precursor alone, or a window's upper end, is therefore no sign that it's stable. In the other limit, if its carbon can also become graphite with no barrier, which may be too easy, the precursor alone first goes on depositing at 375 °C in rev-vdW-DF2. Only bare C atoms and chains become graphite, so any other fragments can jam the face, and delay that by over 100 K. At 225 to 250 °C in optB88-vdW the cycles don't settle, but swing, and their mean is given. Such swings need the model's uniform layer, and may not be real.", "rev-vdW-DF2": 623.0, "r²SCAN+rVV10": 573.0, "optB88-vdW": 673.0}, {"member": "Rh(acac)3", "note": "None up to 923 K in RPBE. With shared crowding, 498 K. The model keeps such atoms on top, for another dose to remove, so a real film may be less pure, or that solid. The precursor's carbon has no sink in the model's main runs, so any that stays shuts the face, and limits the growth by assumption. A lack of deposition by the precursor alone, or a window's upper end, is therefore no sign that it's stable. In the other limit, if its carbon can also become graphite with no barrier, which may be too easy, the precursor alone first goes on depositing at 225 °C in rev-vdW-DF2. Only bare C atoms and chains become graphite, so any other fragments can jam the face, and delay that by over 100 K.", "rev-vdW-DF2": 473.0, "r²SCAN+rVV10": 498.0, "optB88-vdW": 448.0}, {"member": "Rh(cod)Cp", "note": "None up to 923 K in RPBE. With shared crowding, 623 K. The cycles already deposit from 498 K in rev-vdW-DF2 (solid C) and 498 K in optB88-vdW (solid C), and only the favouring of that solid keeps this from counting. How much of it would form wasn't calculated. At 350 °C rev-vdW-DF2 favours solid C after Rh(cod)Cp, by 1.00 eV an atom; and C after NH3, by 0.87 eV an atom. The model keeps such atoms on top, for another dose to remove, so a real film may be less pure, or that solid. The precursor's carbon has no sink in the model's main runs, so any that stays shuts the face, and limits the growth by assumption. A lack of deposition by the precursor alone, or a window's upper end, is therefore no sign that it's stable. In the other limit, if its carbon can also become graphite with no barrier, which may be too easy, the precursor alone first goes on depositing at 375 °C in rev-vdW-DF2. Only bare C atoms and chains become graphite, so any other fragments can jam the face, and delay that by over 100 K. Such swings need the model's uniform layer, and may not be real.", "rev-vdW-DF2": 573.0, "r²SCAN+rVV10": 498.0, "optB88-vdW": 598.0}, {"member": "Rh(hfac)(CO)2", "note": "With shared crowding, 423 K. The cycles already deposit from 398 K in rev-vdW-DF2 (solid C) and 398 K in optB88-vdW (solid C), and only the favouring of that solid keeps this from counting. How much of it would form wasn't calculated. The model keeps such atoms on top, for another dose to remove, so a real film may be less pure, or that solid. The precursor's carbon has no sink in the model's main runs, so any that stays shuts the face, and limits the growth by assumption. A lack of deposition by the precursor alone, or a window's upper end, is therefore no sign that it's stable. In the other limit, if its carbon can also become graphite with no barrier, which may be too easy, the precursor alone still stops up to 650 °C in rev-vdW-DF2. Other residues, or fragments that don't reach bare C, can still shut the face, so that is no sign of stability either. Such swings need the model's uniform layer, and may not be real.", "rev-vdW-DF2": 448.0, "r²SCAN+rVV10": 448.0, "optB88-vdW": 423.0, "RPBE": 573.0}, {"member": "RhCl3", "note": "Perhaps lower in RPBE. With shared crowding, 448 K. In rev-vdW-DF2, if it is as volatile as RhI3, RhCl3's dose is over 10,000 times its vapour pressure at 50 to 575 °C, so it would probably just condense there. The model doesn't let it, so any growth there may be false.", "rev-vdW-DF2": 398.0, "r²SCAN+rVV10": 423.0, "optB88-vdW": 373.0}, {"member": "RhCp(CO)2", "note": "With shared crowding, 598 K. The cycles already deposit from 348 K in optB88-vdW (solid C), and only the favouring of that solid keeps this from counting. How much of it would form wasn't calculated. At 350 °C rev-vdW-DF2 favours solid C after RhCp(CO)2, by 1.09 eV an atom; and C after NH3, by 0.97 eV an atom. The model keeps such atoms on top, for another dose to remove, so a real film may be less pure, or that solid. The precursor's carbon has no sink in the model's main runs, so any that stays shuts the face, and limits the growth by assumption. A lack of deposition by the precursor alone, or a window's upper end, is therefore no sign that it's stable. In the other limit, if its carbon can also become graphite with no barrier, which may be too easy, the precursor alone first goes on depositing at 400 °C in rev-vdW-DF2. Only bare C atoms and chains become graphite, so any other fragments can jam the face, and delay that by over 100 K. ", "rev-vdW-DF2": 373.0, "r²SCAN+rVV10": 423.0, "optB88-vdW": 598.0, "RPBE": 348.0}, {"member": "RhF6", "note": "Perhaps lower in rev-vdW-DF2 and optB88-vdW. With shared crowding, 373 K. At 275 °C rev-vdW-DF2 favours solid RhF3 after RhF6, by 0.70 eV an atom. The model keeps such atoms on top, for another dose to remove, so a real film may be less pure, or that solid. That rate is an upper bound, and the pressure can be several powers of ten off, so any etching, onset or end of growth there is unsure. Up to 400 °C the film is etched as RhF4 in only some functionals (350 to 375 °C in RPBE), so that may be their error. Up to 400 °C the film is etched as RhF5 in only some functionals (400 °C in RPBE), so that may be their error. Near or below the simulated amounts of F*, DFT's layers rebuild the face or react, so their saturation is unsure, and a real face may go on reacting.", "r²SCAN+rVV10": 348.0, "RPBE": 548.0}, {"member": "RhH(CO)4", "note": "Perhaps lower in rev-vdW-DF2, optB88-vdW and RPBE. The precursor's carbon has no sink in the model's main runs, so any that stays shuts the face, and limits the growth by assumption. A lack of deposition by the precursor alone, or a window's upper end, is therefore no sign that it's stable. In the other limit, if its carbon can also become graphite with no barrier, which may be too easy, the precursor alone first goes on depositing at 75 °C in rev-vdW-DF2. Only bare C atoms and chains become graphite, so any other fragments can jam the face, and delay that by over 100 K.", "r²SCAN+rVV10": 348.0}, {"member": "RhH(PF3)4", "note": "None up to 923 K in rev-vdW-DF2, r²SCAN+rVV10, optB88-vdW and RPBE. How much of it would form wasn't calculated. "}, {"member": "[RhCl(CO)2]2", "note": "The precursor's carbon has no sink in the model's main runs, so any that stays shuts the face, and limits the growth by assumption. A lack of deposition by the precursor alone, or a window's upper end, is therefore no sign that it's stable. In the other limit, if its carbon can also become graphite with no barrier, which may be too easy, the precursor alone first goes on depositing at 250 °C in rev-vdW-DF2. Only bare C atoms and chains become graphite, so any other fragments can jam the face, and delay that by over 100 K. RhCl3 (which is assumed to be as volatile as RhI3) leaves as fast as its vapour pressure in the model allows at 475 to 650 °C in rev-vdW-DF2; 550 to 650 °C in r²SCAN+rVV10; 525 to 650 °C in optB88-vdW. That rate is an upper bound, and the pressure can be several powers of ten off, so any etching, onset or end of growth there is unsure.", "rev-vdW-DF2": 373.0, "r²SCAN+rVV10": 423.0, "optB88-vdW": 373.0, "RPBE": 348.0}, {"member": "[RhCl(PF3)2]2", "note": "Perhaps lower in RPBE. RhCl3 (which is assumed to be as volatile as RhI3) leaves as fast as its vapour pressure in the model allows at 550 to 625 °C in r²SCAN+rVV10; 525 °C in optB88-vdW. That rate is an upper bound, and the pressure can be several powers of ten off, so any etching, onset or end of growth there is unsure.", "rev-vdW-DF2": 373.0, "r²SCAN+rVV10": 398.0, "optB88-vdW": 373.0}]}, {"quantity": "the lowest temperature at which the precursor by itself goes on depositing its metal, or a carbide, nitride, oxide or phosphide of it, in K", "methods_and_checks": ["Our own mean-field simulations of thermal ALD on one face of the film, every 25 °C from 50 to 650 °C, with rate constants from plane-wave DFT: rev-vdW-DF2's structures and vibrations, and each functional's single points. Doses are 10 Pa of the precursor for 2 s and 100 Pa of each co-reactant for 10 s. optB88-vdW is close kin to rev-vdW-DF2, and RPBE has no dispersion, which can give a molecule a false barrier to landing. The model has only the film's own surface and buries free carbon only where a quantity says so, so it can miss the decomposition that ends a real window. It assumes that by-products never return, so that an uphill cycle can run, that a dose of Si or B limits itself, and that just one layer of a compound film can react in a cycle, and mixes freely. It also assumes that H and a co-reactant's own species don't crowd the precursor's, though in DFT's layers they do. Many windows rest on that, so a note gives rev-vdW-DF2's value with shared crowding where it differs. Each cycle has its own list of steps, whose choice can change a carbon-bearing precursor's growth hundreds of times, and decide whether there is any. A full layer can jam, since a step's products need their whole size in it, which can give a false lack of growth. Growth can be very sensitive to those sizes: making one residue 7% smaller cut one cycle's a hundredfold, and giving fragments that differ only in H their own sizes, in place of one, moved some onsets by over 200 K, in several functionals alike. Growth counts as the film's where it's near its composition, the precursor doesn't go on depositing with its residues, and no one foreign solid stays favoured, with over one atom a nm² of its foreign elements on the face, through all the doses (in unlimited growth, the precursor's) of the last cycle, or of most of the last ones where they swing. One usually is after some dose, so a real film may be impure. Growth doesn't count as self-limited where a longer dose of the precursor, or of a co-reactant with Al or Zn, was found to raise the deposit steeply, to several layers. All four functionals put every checked deposition from a halide, a carbonyl or RuO4 too far uphill, by about half of its enthalpy's mean size, so a lack of growth, or etching, may be false even where they agree. This model missed our pass mark against published processes (70% of each outcome right, and temperatures within 50 K, better than guessing their median and 75% in order). So did an earlier version, whose cases guided its changes. It ran at its own doses, on flat faces, and is fitted to no case, but wasn't built blind to any. Growth counted, self-limited or not, at any temperature that the paper tried, unless one foreign solid stayed favoured. The figures are rev-vdW-DF2's. Its new cases are too few for a pass. Of 6 processes that grew the metal, it grew it in 3, but all of those are just old cases with one more dose. In 6 that grew an oxide or a nitride, it grew no metal, but nothing else either. For 7 precursors, its temperatures of decomposition were a mean 219 K from the published ones (42% of the absolute temperature; +162 K with its sign), or 120 K (23%; +40 K) if their carbon can become graphite, against 85 K for guessing their median. Many of the published ones are only upper bounds, and one is disputed. On the old cases, which are no test of the changes, it grew the metal in 19 of the 24 that did (RPBE in 4, and rev-vdW-DF2 in 2 if every adsorbate crowds every other), and wrongly in 3 of the 11 that didn't. It was off by 78 K (16%; +58 K) in 18 lowest reported temperatures of growth, against 47 K for guessing, and by 267 K (50%; +255 K) in 8 of decomposition, or 126 K (24%; +37 K) with graphite, against 86 K. Temperatures outside 50 to 650 °C count as those ends, and without graphite 9 of the 15 precursors didn't decompose below 650 °C. Most of the processes that grew the metal burn the ligands of Ru, Rh or Ir, and none confirms the model's growth from a chloride, or of a silicide or an aluminide. The model also missed our pass mark on published processes for Co, Cu, Ni, Pt, W and four nitrides, with no silicide or aluminide among them. They were listed beforehand, but the model was then changed after runs on closely related cycles, and a few weren't calculated. In rev-vdW-DF2 it grew the metal in 13 of 15 that did (7 if every adsorbate crowds every other, and 4 in RPBE), though two of those were only a Cu precursor's own decomposition. The count stayed at 13 until more of nitrogen's steps were added, which made it 14, but that came after these results had been seen, so the gain is no test. It grew the metal in just 2 of 12 more that had been set aside as poorer tests. It grew a conducting nitride in 2 of 10 that did, and only from 450 °C. Of 28 that gave an oxide, another nitride or nothing, it wrongly grew the conductor in 11 (4 with that crowding), and nothing in 14. With O₂ or O₃ as the only co-reactant, all 12 processes of Co, Cu, Ni and W really gave oxides, but it gave the metal in 7. It was off by a mean 122 K (23% of the absolute temperature; +89 K with its sign) in 11 lowest reported temperatures of growth, most of all on the nitrides, against 79 K for guessing their median. In 11 temperatures of decomposition, many only bounds and none on Cu or Ni, it was off by 264 K (51%; +264 K), or 135 K (26%; +84 K) with graphite, against 66 K. Those figures count as 650 °C the 2 that didn't grow below that, and the 7 that didn't decompose (1 with graphite)."], "members": [{"member": "Rh(C2H4)2(acac)", "note": "No temperature can be given in rev-vdW-DF2, r²SCAN+rVV10, optB88-vdW and RPBE. The precursor's carbon has no sink in the model's main runs, so any that stays shuts the face, and limits the growth by assumption. A lack of deposition by the precursor alone, or a window's upper end, is therefore no sign that it's stable. Only bare C atoms and chains become graphite, so any other fragments can jam the face, and delay that by over 100 K."}, {"member": "Rh(C2H4)2Cp", "note": "No temperature can be given in rev-vdW-DF2, r²SCAN+rVV10, optB88-vdW and RPBE. The precursor's carbon has no sink in the model's main runs, so any that stays shuts the face, and limits the growth by assumption. A lack of deposition by the precursor alone, or a window's upper end, is therefore no sign that it's stable. In the other limit, if its carbon can also become graphite with no barrier, which may be too easy, the precursor alone first goes on depositing at 350 °C in rev-vdW-DF2. Only bare C atoms and chains become graphite, so any other fragments can jam the face, and delay that by over 100 K."}, {"member": "Rh(CH2CHCH2)(CO)2", "note": "With shared crowding, 473 K. The precursor's carbon has no sink in the model's main runs, so any that stays shuts the face, and limits the growth by assumption. A lack of deposition by the precursor alone, or a window's upper end, is therefore no sign that it's stable. In the other limit, if its carbon can also become graphite with no barrier, which may be too easy, the precursor alone first goes on depositing at 200 °C in rev-vdW-DF2. Only bare C atoms and chains become graphite, so any other fragments can jam the face, and delay that by over 100 K.", "rev-vdW-DF2": 498.0, "r²SCAN+rVV10": 498.0, "optB88-vdW": 473.0, "RPBE": 473.0}, {"member": "Rh(CH2CHCH2)3", "note": "No temperature can be given in RPBE. With shared crowding, 698 K. As the precursor lands, a ligand already lets go of much of its hold on the metal, so its binding includes that, and its first barriers aren't those of the whole molecule. Whether a search finds such a form is partly chance, and can make similar precursors' binding differ by over 2 eV. The precursor's carbon has no sink in the model's main runs, so any that stays shuts the face, and limits the growth by assumption. A lack of deposition by the precursor alone, or a window's upper end, is therefore no sign that it's stable. Only bare C atoms and chains become graphite, so any other fragments can jam the face, and delay that by over 100 K.", "rev-vdW-DF2": 673.0, "r²SCAN+rVV10": 698.0, "optB88-vdW": 573.0}, {"member": "Rh(CH2CHCHCH2)Cp", "note": "No temperature can be given in RPBE. As the precursor lands, a ligand already lets go of much of its hold on the metal, so its binding includes that, and its first barriers aren't those of the whole molecule. Whether a search finds such a form is partly chance, and can make similar precursors' binding differ by over 2 eV. The precursor's carbon has no sink in the model's main runs, so any that stays shuts the face, and limits the growth by assumption. A lack of deposition by the precursor alone, or a window's upper end, is therefore no sign that it's stable. In the other limit, if its carbon can also become graphite with no barrier, which may be too easy, the precursor alone first goes on depositing at 450 °C in rev-vdW-DF2. Only bare C atoms and chains become graphite, so any other fragments can jam the face, and delay that by over 100 K.", "rev-vdW-DF2": 823.0, "r²SCAN+rVV10": 848.0, "optB88-vdW": 798.0}, {"member": "Rh(EtCp)(CO)2", "note": "With shared crowding, 673 K. The precursor's carbon has no sink in the model's main runs, so any that stays shuts the face, and limits the growth by assumption. A lack of deposition by the precursor alone, or a window's upper end, is therefore no sign that it's stable. In the other limit, if its carbon can also become graphite with no barrier, which may be too easy, the precursor alone first goes on depositing at 325 °C in rev-vdW-DF2. Only bare C atoms and chains become graphite, so any other fragments can jam the face, and delay that by over 100 K.", "rev-vdW-DF2": 773.0, "r²SCAN+rVV10": 823.0, "optB88-vdW": 673.0, "RPBE": 348.0}, {"member": "Rh(EtCp)(chd)", "note": "No temperature can be given in rev-vdW-DF2, r²SCAN+rVV10, optB88-vdW and RPBE. The precursor's carbon has no sink in the model's main runs, so any that stays shuts the face, and limits the growth by assumption. A lack of deposition by the precursor alone, or a window's upper end, is therefore no sign that it's stable. In the other limit, if its carbon can also become graphite with no barrier, which may be too easy, the precursor alone first goes on depositing at 325 °C in rev-vdW-DF2. Only bare C atoms and chains become graphite, so any other fragments can jam the face, and delay that by over 100 K."}, {"member": "Rh(EtCp)(cod)", "note": "No temperature can be given in rev-vdW-DF2, r²SCAN+rVV10, optB88-vdW and RPBE. The precursor's carbon has no sink in the model's main runs, so any that stays shuts the face, and limits the growth by assumption. A lack of deposition by the precursor alone, or a window's upper end, is therefore no sign that it's stable. In the other limit, if its carbon can also become graphite with no barrier, which may be too easy, the precursor alone first goes on depositing at 325 °C in rev-vdW-DF2. Only bare C atoms and chains become graphite, so any other fragments can jam the face, and delay that by over 100 K."}, {"member": "Rh(Me-amd)(CO)2", "note": "That run has only the shared steps, and may crowd the precursor's own O, N or Si differently, so either result may be false. The precursor's carbon has no sink in the model's main runs, so any that stays shuts the face, and limits the growth by assumption. A lack of deposition by the precursor alone, or a window's upper end, is therefore no sign that it's stable. In the other limit, if its carbon can also become graphite with no barrier, which may be too easy, the precursor alone first goes on depositing at 275 °C in rev-vdW-DF2. Only bare C atoms and chains become graphite, so any other fragments can jam the face, and delay that by over 100 K.", "rev-vdW-DF2": 548.0, "r²SCAN+rVV10": 573.0, "optB88-vdW": 548.0, "RPBE": 373.0}, {"member": "Rh(MeCp)(chd)", "note": "No temperature can be given in rev-vdW-DF2, r²SCAN+rVV10 and RPBE. The precursor's carbon has no sink in the model's main runs, so any that stays shuts the face, and limits the growth by assumption. A lack of deposition by the precursor alone, or a window's upper end, is therefore no sign that it's stable. In the other limit, if its carbon can also become graphite with no barrier, which may be too easy, the precursor alone first goes on depositing at 375 °C in rev-vdW-DF2. Only bare C atoms and chains become graphite, so any other fragments can jam the face, and delay that by over 100 K.", "optB88-vdW": 848.0}, {"member": "Rh(acac)(CO)2", "note": "No temperature can be given in RPBE. The precursor's carbon has no sink in the model's main runs, so any that stays shuts the face, and limits the growth by assumption. A lack of deposition by the precursor alone, or a window's upper end, is therefore no sign that it's stable. Only bare C atoms and chains become graphite, so any other fragments can jam the face, and delay that by over 100 K.", "rev-vdW-DF2": 523.0, "r²SCAN+rVV10": 548.0, "optB88-vdW": 473.0}, {"member": "Rh(acac)(cod)", "note": "No temperature can be given in rev-vdW-DF2, r²SCAN+rVV10, optB88-vdW and RPBE. The precursor's carbon has no sink in the model's main runs, so any that stays shuts the face, and limits the growth by assumption. A lack of deposition by the precursor alone, or a window's upper end, is therefore no sign that it's stable. In the other limit, if its carbon can also become graphite with no barrier, which may be too easy, the precursor alone first goes on depositing at 375 °C in rev-vdW-DF2. Only bare C atoms and chains become graphite, so any other fragments can jam the face, and delay that by over 100 K."}, {"member": "Rh(acac)3", "note": "No temperature can be given in rev-vdW-DF2, r²SCAN+rVV10, optB88-vdW and RPBE. The precursor's carbon has no sink in the model's main runs, so any that stays shuts the face, and limits the growth by assumption. A lack of deposition by the precursor alone, or a window's upper end, is therefore no sign that it's stable. In the other limit, if its carbon can also become graphite with no barrier, which may be too easy, the precursor alone first goes on depositing at 225 °C in rev-vdW-DF2. Only bare C atoms and chains become graphite, so any other fragments can jam the face, and delay that by over 100 K."}, {"member": "Rh(cod)Cp", "note": "No temperature can be given in rev-vdW-DF2, r²SCAN+rVV10, optB88-vdW and RPBE. The precursor's carbon has no sink in the model's main runs, so any that stays shuts the face, and limits the growth by assumption. A lack of deposition by the precursor alone, or a window's upper end, is therefore no sign that it's stable. In the other limit, if its carbon can also become graphite with no barrier, which may be too easy, the precursor alone first goes on depositing at 375 °C in rev-vdW-DF2. Only bare C atoms and chains become graphite, so any other fragments can jam the face, and delay that by over 100 K."}, {"member": "Rh(hfac)(CO)2", "note": "No temperature can be given in rev-vdW-DF2, r²SCAN+rVV10, optB88-vdW and RPBE. The precursor's carbon has no sink in the model's main runs, so any that stays shuts the face, and limits the growth by assumption. A lack of deposition by the precursor alone, or a window's upper end, is therefore no sign that it's stable. In the other limit, if its carbon can also become graphite with no barrier, which may be too easy, the precursor alone still stops up to 650 °C in rev-vdW-DF2. Other residues, or fragments that don't reach bare C, can still shut the face, so that is no sign of stability either."}, {"member": "RhCl3", "note": "In rev-vdW-DF2, if it is as volatile as RhI3, RhCl3's dose is over 10,000 times its vapour pressure at 50 to 575 °C, so it would probably just condense there. The model doesn't let it, so any growth there may be false.", "rev-vdW-DF2": 523.0, "r²SCAN+rVV10": 573.0, "optB88-vdW": 523.0, "RPBE": 423.0}, {"member": "RhCp(CO)2", "note": "No temperature can be given in rev-vdW-DF2, r²SCAN+rVV10, optB88-vdW and RPBE. The precursor's carbon has no sink in the model's main runs, so any that stays shuts the face, and limits the growth by assumption. A lack of deposition by the precursor alone, or a window's upper end, is therefore no sign that it's stable. In the other limit, if its carbon can also become graphite with no barrier, which may be too easy, the precursor alone first goes on depositing at 400 °C in rev-vdW-DF2. Only bare C atoms and chains become graphite, so any other fragments can jam the face, and delay that by over 100 K."}, {"member": "RhF6", "note": "None up to 923 K in rev-vdW-DF2, r²SCAN+rVV10, optB88-vdW and RPBE. That rate is an upper bound, and the pressure can be several powers of ten off, so any etching, onset or end of growth there is unsure. Near or below the simulated amounts of F*, DFT's layers rebuild the face or react, so their saturation is unsure, and a real face may go on reacting."}, {"member": "RhH(CO)4", "note": "Perhaps lower in optB88-vdW and RPBE. The precursor's carbon has no sink in the model's main runs, so any that stays shuts the face, and limits the growth by assumption. A lack of deposition by the precursor alone, or a window's upper end, is therefore no sign that it's stable. In the other limit, if its carbon can also become graphite with no barrier, which may be too easy, the precursor alone first goes on depositing at 75 °C in rev-vdW-DF2. Only bare C atoms and chains become graphite, so any other fragments can jam the face, and delay that by over 100 K.", "rev-vdW-DF2": 348.0, "r²SCAN+rVV10": 373.0}, {"member": "RhH(PF3)4", "note": "None up to 923 K in RPBE. Perhaps lower in rev-vdW-DF2, r²SCAN+rVV10 and optB88-vdW."}, {"member": "[RhCl(CO)2]2", "note": "The precursor's carbon has no sink in the model's main runs, so any that stays shuts the face, and limits the growth by assumption. A lack of deposition by the precursor alone, or a window's upper end, is therefore no sign that it's stable. In the other limit, if its carbon can also become graphite with no barrier, which may be too easy, the precursor alone first goes on depositing at 250 °C in rev-vdW-DF2. Only bare C atoms and chains become graphite, so any other fragments can jam the face, and delay that by over 100 K. RhCl3 (which is assumed to be as volatile as RhI3) leaves as fast as its vapour pressure in the model allows at 475 to 650 °C in rev-vdW-DF2; 550 to 650 °C in r²SCAN+rVV10; 525 to 650 °C in optB88-vdW. That rate is an upper bound, and the pressure can be several powers of ten off, so any etching, onset or end of growth there is unsure.", "rev-vdW-DF2": 523.0, "r²SCAN+rVV10": 573.0, "optB88-vdW": 523.0, "RPBE": 423.0}, {"member": "[RhCl(PF3)2]2", "note": "RhCl3 (which is assumed to be as volatile as RhI3) leaves as fast as its vapour pressure in the model allows at 550 to 625 °C in r²SCAN+rVV10; 525 °C in optB88-vdW. That rate is an upper bound, and the pressure can be several powers of ten off, so any etching, onset or end of growth there is unsure.", "rev-vdW-DF2": 648.0, "r²SCAN+rVV10": 698.0, "optB88-vdW": 623.0, "RPBE": 548.0}]}, {"quantity": "the lowest temperature at which one dose of the precursor by itself leaves a C atom a nm² in broken ligands, in K", "methods_and_checks": ["Our own mean-field simulations of thermal ALD on one face of the film, every 25 °C from 50 to 650 °C, with rate constants from plane-wave DFT: rev-vdW-DF2's structures and vibrations, and each functional's single points. Doses are 10 Pa of the precursor for 2 s and 100 Pa of each co-reactant for 10 s. optB88-vdW is close kin to rev-vdW-DF2, and RPBE has no dispersion, which can give a molecule a false barrier to landing. The model has only the film's own surface and buries free carbon only where a quantity says so, so it can miss the decomposition that ends a real window. It assumes that by-products never return, so that an uphill cycle can run, that a dose of Si or B limits itself, and that just one layer of a compound film can react in a cycle, and mixes freely. It also assumes that H and a co-reactant's own species don't crowd the precursor's, though in DFT's layers they do. Many windows rest on that, so a note gives rev-vdW-DF2's value with shared crowding where it differs. Each cycle has its own list of steps, whose choice can change a carbon-bearing precursor's growth hundreds of times, and decide whether there is any. A full layer can jam, since a step's products need their whole size in it, which can give a false lack of growth. Growth can be very sensitive to those sizes: making one residue 7% smaller cut one cycle's a hundredfold, and giving fragments that differ only in H their own sizes, in place of one, moved some onsets by over 200 K, in several functionals alike. Growth counts as the film's where it's near its composition, the precursor doesn't go on depositing with its residues, and no one foreign solid stays favoured, with over one atom a nm² of its foreign elements on the face, through all the doses (in unlimited growth, the precursor's) of the last cycle, or of most of the last ones where they swing. One usually is after some dose, so a real film may be impure. Growth doesn't count as self-limited where a longer dose of the precursor, or of a co-reactant with Al or Zn, was found to raise the deposit steeply, to several layers. All four functionals put every checked deposition from a halide, a carbonyl or RuO4 too far uphill, by about half of its enthalpy's mean size, so a lack of growth, or etching, may be false even where they agree. This model missed our pass mark against published processes (70% of each outcome right, and temperatures within 50 K, better than guessing their median and 75% in order). So did an earlier version, whose cases guided its changes. It ran at its own doses, on flat faces, and is fitted to no case, but wasn't built blind to any. Growth counted, self-limited or not, at any temperature that the paper tried, unless one foreign solid stayed favoured. The figures are rev-vdW-DF2's. Its new cases are too few for a pass. Of 6 processes that grew the metal, it grew it in 3, but all of those are just old cases with one more dose. In 6 that grew an oxide or a nitride, it grew no metal, but nothing else either. For 7 precursors, its temperatures of decomposition were a mean 219 K from the published ones (42% of the absolute temperature; +162 K with its sign), or 120 K (23%; +40 K) if their carbon can become graphite, against 85 K for guessing their median. Many of the published ones are only upper bounds, and one is disputed. On the old cases, which are no test of the changes, it grew the metal in 19 of the 24 that did (RPBE in 4, and rev-vdW-DF2 in 2 if every adsorbate crowds every other), and wrongly in 3 of the 11 that didn't. It was off by 78 K (16%; +58 K) in 18 lowest reported temperatures of growth, against 47 K for guessing, and by 267 K (50%; +255 K) in 8 of decomposition, or 126 K (24%; +37 K) with graphite, against 86 K. Temperatures outside 50 to 650 °C count as those ends, and without graphite 9 of the 15 precursors didn't decompose below 650 °C. Most of the processes that grew the metal burn the ligands of Ru, Rh or Ir, and none confirms the model's growth from a chloride, or of a silicide or an aluminide. The model also missed our pass mark on published processes for Co, Cu, Ni, Pt, W and four nitrides, with no silicide or aluminide among them. They were listed beforehand, but the model was then changed after runs on closely related cycles, and a few weren't calculated. In rev-vdW-DF2 it grew the metal in 13 of 15 that did (7 if every adsorbate crowds every other, and 4 in RPBE), though two of those were only a Cu precursor's own decomposition. The count stayed at 13 until more of nitrogen's steps were added, which made it 14, but that came after these results had been seen, so the gain is no test. It grew the metal in just 2 of 12 more that had been set aside as poorer tests. It grew a conducting nitride in 2 of 10 that did, and only from 450 °C. Of 28 that gave an oxide, another nitride or nothing, it wrongly grew the conductor in 11 (4 with that crowding), and nothing in 14. With O₂ or O₃ as the only co-reactant, all 12 processes of Co, Cu, Ni and W really gave oxides, but it gave the metal in 7. It was off by a mean 122 K (23% of the absolute temperature; +89 K with its sign) in 11 lowest reported temperatures of growth, most of all on the nitrides, against 79 K for guessing their median. In 11 temperatures of decomposition, many only bounds and none on Cu or Ni, it was off by 264 K (51%; +264 K), or 135 K (26%; +84 K) with graphite, against 66 K. Those figures count as 650 °C the 2 that didn't grow below that, and the 7 that didn't decompose (1 with graphite)."], "members": [{"member": "Rh(C2H4)2(acac)", "note": "None up to 923 K in RPBE. Perhaps lower in rev-vdW-DF2, r²SCAN+rVV10 and optB88-vdW. The precursor's carbon has no sink in the model's main runs, so any that stays shuts the face, and limits the growth by assumption. A lack of deposition by the precursor alone, or a window's upper end, is therefore no sign that it's stable. Only bare C atoms and chains become graphite, so any other fragments can jam the face, and delay that by over 100 K."}, {"member": "Rh(C2H4)2Cp", "note": "None up to 923 K in RPBE. Perhaps lower in rev-vdW-DF2, r²SCAN+rVV10 and optB88-vdW. The precursor's carbon has no sink in the model's main runs, so any that stays shuts the face, and limits the growth by assumption. A lack of deposition by the precursor alone, or a window's upper end, is therefore no sign that it's stable. In the other limit, if its carbon can also become graphite with no barrier, which may be too easy, the precursor alone first goes on depositing at 350 °C in rev-vdW-DF2. Only bare C atoms and chains become graphite, so any other fragments can jam the face, and delay that by over 100 K."}, {"member": "Rh(CH2CHCH2)(CO)2", "note": "Perhaps lower in rev-vdW-DF2, r²SCAN+rVV10, optB88-vdW and RPBE. The precursor's carbon has no sink in the model's main runs, so any that stays shuts the face, and limits the growth by assumption. A lack of deposition by the precursor alone, or a window's upper end, is therefore no sign that it's stable. In the other limit, if its carbon can also become graphite with no barrier, which may be too easy, the precursor alone first goes on depositing at 200 °C in rev-vdW-DF2. Only bare C atoms and chains become graphite, so any other fragments can jam the face, and delay that by over 100 K."}, {"member": "Rh(CH2CHCH2)3", "note": "Perhaps lower in rev-vdW-DF2, r²SCAN+rVV10, optB88-vdW and RPBE. As the precursor lands, a ligand already lets go of much of its hold on the metal, so its binding includes that, and its first barriers aren't those of the whole molecule. Whether a search finds such a form is partly chance, and can make similar precursors' binding differ by over 2 eV. The precursor's carbon has no sink in the model's main runs, so any that stays shuts the face, and limits the growth by assumption. A lack of deposition by the precursor alone, or a window's upper end, is therefore no sign that it's stable. Only bare C atoms and chains become graphite, so any other fragments can jam the face, and delay that by over 100 K."}, {"member": "Rh(CH2CHCHCH2)Cp", "note": "Perhaps lower in rev-vdW-DF2, r²SCAN+rVV10, optB88-vdW and RPBE. As the precursor lands, a ligand already lets go of much of its hold on the metal, so its binding includes that, and its first barriers aren't those of the whole molecule. Whether a search finds such a form is partly chance, and can make similar precursors' binding differ by over 2 eV. The precursor's carbon has no sink in the model's main runs, so any that stays shuts the face, and limits the growth by assumption. A lack of deposition by the precursor alone, or a window's upper end, is therefore no sign that it's stable. In the other limit, if its carbon can also become graphite with no barrier, which may be too easy, the precursor alone first goes on depositing at 450 °C in rev-vdW-DF2. Only bare C atoms and chains become graphite, so any other fragments can jam the face, and delay that by over 100 K."}, {"member": "Rh(EtCp)(CO)2", "note": "Perhaps lower in rev-vdW-DF2, r²SCAN+rVV10, optB88-vdW and RPBE. The precursor's carbon has no sink in the model's main runs, so any that stays shuts the face, and limits the growth by assumption. A lack of deposition by the precursor alone, or a window's upper end, is therefore no sign that it's stable. In the other limit, if its carbon can also become graphite with no barrier, which may be too easy, the precursor alone first goes on depositing at 325 °C in rev-vdW-DF2. Only bare C atoms and chains become graphite, so any other fragments can jam the face, and delay that by over 100 K."}, {"member": "Rh(EtCp)(chd)", "note": "None up to 923 K in RPBE. Perhaps lower in rev-vdW-DF2, r²SCAN+rVV10 and optB88-vdW. The precursor's carbon has no sink in the model's main runs, so any that stays shuts the face, and limits the growth by assumption. A lack of deposition by the precursor alone, or a window's upper end, is therefore no sign that it's stable. In the other limit, if its carbon can also become graphite with no barrier, which may be too easy, the precursor alone first goes on depositing at 325 °C in rev-vdW-DF2. Only bare C atoms and chains become graphite, so any other fragments can jam the face, and delay that by over 100 K."}, {"member": "Rh(EtCp)(cod)", "note": "None up to 923 K in RPBE. Perhaps lower in rev-vdW-DF2, r²SCAN+rVV10 and optB88-vdW. The precursor's carbon has no sink in the model's main runs, so any that stays shuts the face, and limits the growth by assumption. A lack of deposition by the precursor alone, or a window's upper end, is therefore no sign that it's stable. In the other limit, if its carbon can also become graphite with no barrier, which may be too easy, the precursor alone first goes on depositing at 325 °C in rev-vdW-DF2. Only bare C atoms and chains become graphite, so any other fragments can jam the face, and delay that by over 100 K."}, {"member": "Rh(Me-amd)(CO)2", "note": "Perhaps lower in rev-vdW-DF2, r²SCAN+rVV10, optB88-vdW and RPBE. That run has only the shared steps, and may crowd the precursor's own O, N or Si differently, so either result may be false. The precursor's carbon has no sink in the model's main runs, so any that stays shuts the face, and limits the growth by assumption. A lack of deposition by the precursor alone, or a window's upper end, is therefore no sign that it's stable. In the other limit, if its carbon can also become graphite with no barrier, which may be too easy, the precursor alone first goes on depositing at 275 °C in rev-vdW-DF2. Only bare C atoms and chains become graphite, so any other fragments can jam the face, and delay that by over 100 K."}, {"member": "Rh(MeCp)(chd)", "note": "None up to 923 K in RPBE. Perhaps lower in rev-vdW-DF2, r²SCAN+rVV10 and optB88-vdW. The precursor's carbon has no sink in the model's main runs, so any that stays shuts the face, and limits the growth by assumption. A lack of deposition by the precursor alone, or a window's upper end, is therefore no sign that it's stable. In the other limit, if its carbon can also become graphite with no barrier, which may be too easy, the precursor alone first goes on depositing at 375 °C in rev-vdW-DF2. Only bare C atoms and chains become graphite, so any other fragments can jam the face, and delay that by over 100 K."}, {"member": "Rh(acac)(CO)2", "note": "Perhaps lower in rev-vdW-DF2, r²SCAN+rVV10, optB88-vdW and RPBE. The precursor's carbon has no sink in the model's main runs, so any that stays shuts the face, and limits the growth by assumption. A lack of deposition by the precursor alone, or a window's upper end, is therefore no sign that it's stable. Only bare C atoms and chains become graphite, so any other fragments can jam the face, and delay that by over 100 K."}, {"member": "Rh(acac)(cod)", "note": "None up to 923 K in RPBE. Perhaps lower in rev-vdW-DF2, r²SCAN+rVV10 and optB88-vdW. The precursor's carbon has no sink in the model's main runs, so any that stays shuts the face, and limits the growth by assumption. A lack of deposition by the precursor alone, or a window's upper end, is therefore no sign that it's stable. In the other limit, if its carbon can also become graphite with no barrier, which may be too easy, the precursor alone first goes on depositing at 375 °C in rev-vdW-DF2. Only bare C atoms and chains become graphite, so any other fragments can jam the face, and delay that by over 100 K."}, {"member": "Rh(acac)3", "note": "None up to 923 K in RPBE. Perhaps lower in rev-vdW-DF2, r²SCAN+rVV10 and optB88-vdW. The precursor's carbon has no sink in the model's main runs, so any that stays shuts the face, and limits the growth by assumption. A lack of deposition by the precursor alone, or a window's upper end, is therefore no sign that it's stable. In the other limit, if its carbon can also become graphite with no barrier, which may be too easy, the precursor alone first goes on depositing at 225 °C in rev-vdW-DF2. Only bare C atoms and chains become graphite, so any other fragments can jam the face, and delay that by over 100 K."}, {"member": "Rh(cod)Cp", "note": "None up to 923 K in RPBE. Perhaps lower in rev-vdW-DF2, r²SCAN+rVV10 and optB88-vdW. The precursor's carbon has no sink in the model's main runs, so any that stays shuts the face, and limits the growth by assumption. A lack of deposition by the precursor alone, or a window's upper end, is therefore no sign that it's stable. In the other limit, if its carbon can also become graphite with no barrier, which may be too easy, the precursor alone first goes on depositing at 375 °C in rev-vdW-DF2. Only bare C atoms and chains become graphite, so any other fragments can jam the face, and delay that by over 100 K."}, {"member": "Rh(hfac)(CO)2", "note": "Perhaps lower in rev-vdW-DF2 and optB88-vdW. The precursor's carbon has no sink in the model's main runs, so any that stays shuts the face, and limits the growth by assumption. A lack of deposition by the precursor alone, or a window's upper end, is therefore no sign that it's stable. In the other limit, if its carbon can also become graphite with no barrier, which may be too easy, the precursor alone still stops up to 650 °C in rev-vdW-DF2. Other residues, or fragments that don't reach bare C, can still shut the face, so that is no sign of stability either.", "r²SCAN+rVV10": 348.0, "RPBE": 498.0}, {"member": "RhCp(CO)2", "note": "With shared crowding, 373 K. The precursor's carbon has no sink in the model's main runs, so any that stays shuts the face, and limits the growth by assumption. A lack of deposition by the precursor alone, or a window's upper end, is therefore no sign that it's stable. In the other limit, if its carbon can also become graphite with no barrier, which may be too easy, the precursor alone first goes on depositing at 400 °C in rev-vdW-DF2. Only bare C atoms and chains become graphite, so any other fragments can jam the face, and delay that by over 100 K.", "rev-vdW-DF2": 348.0, "r²SCAN+rVV10": 348.0, "optB88-vdW": 373.0, "RPBE": 373.0}, {"member": "RhH(CO)4", "note": "None up to 923 K in rev-vdW-DF2, r²SCAN+rVV10, optB88-vdW and RPBE. The precursor's carbon has no sink in the model's main runs, so any that stays shuts the face, and limits the growth by assumption. A lack of deposition by the precursor alone, or a window's upper end, is therefore no sign that it's stable. In the other limit, if its carbon can also become graphite with no barrier, which may be too easy, the precursor alone first goes on depositing at 75 °C in rev-vdW-DF2. Only bare C atoms and chains become graphite, so any other fragments can jam the face, and delay that by over 100 K."}, {"member": "[RhCl(CO)2]2", "note": "None up to 923 K in rev-vdW-DF2, r²SCAN+rVV10, optB88-vdW and RPBE. The precursor's carbon has no sink in the model's main runs, so any that stays shuts the face, and limits the growth by assumption. A lack of deposition by the precursor alone, or a window's upper end, is therefore no sign that it's stable. In the other limit, if its carbon can also become graphite with no barrier, which may be too easy, the precursor alone first goes on depositing at 250 °C in rev-vdW-DF2. Only bare C atoms and chains become graphite, so any other fragments can jam the face, and delay that by over 100 K. RhCl3 (which is assumed to be as volatile as RhI3) leaves as fast as its vapour pressure in the model allows at 475 to 650 °C in rev-vdW-DF2; 550 to 650 °C in r²SCAN+rVV10; 525 to 650 °C in optB88-vdW. That rate is an upper bound, and the pressure can be several powers of ten off, so any etching, onset or end of growth there is unsure."}]}, {"quantity": "the lowest temperature at which the precursor by itself goes on depositing if its carbon can also become graphite with no barrier, in K", "methods_and_checks": ["Our own mean-field simulations of thermal ALD on one face of the film, every 25 °C from 50 to 650 °C, with rate constants from plane-wave DFT: rev-vdW-DF2's structures and vibrations, and each functional's single points. Doses are 10 Pa of the precursor for 2 s and 100 Pa of each co-reactant for 10 s. optB88-vdW is close kin to rev-vdW-DF2, and RPBE has no dispersion, which can give a molecule a false barrier to landing. The model has only the film's own surface and buries free carbon only where a quantity says so, so it can miss the decomposition that ends a real window. It assumes that by-products never return, so that an uphill cycle can run, that a dose of Si or B limits itself, and that just one layer of a compound film can react in a cycle, and mixes freely. It also assumes that H and a co-reactant's own species don't crowd the precursor's, though in DFT's layers they do. Many windows rest on that, so a note gives rev-vdW-DF2's value with shared crowding where it differs. Each cycle has its own list of steps, whose choice can change a carbon-bearing precursor's growth hundreds of times, and decide whether there is any. A full layer can jam, since a step's products need their whole size in it, which can give a false lack of growth. Growth can be very sensitive to those sizes: making one residue 7% smaller cut one cycle's a hundredfold, and giving fragments that differ only in H their own sizes, in place of one, moved some onsets by over 200 K, in several functionals alike. Growth counts as the film's where it's near its composition, the precursor doesn't go on depositing with its residues, and no one foreign solid stays favoured, with over one atom a nm² of its foreign elements on the face, through all the doses (in unlimited growth, the precursor's) of the last cycle, or of most of the last ones where they swing. One usually is after some dose, so a real film may be impure. Growth doesn't count as self-limited where a longer dose of the precursor, or of a co-reactant with Al or Zn, was found to raise the deposit steeply, to several layers. All four functionals put every checked deposition from a halide, a carbonyl or RuO4 too far uphill, by about half of its enthalpy's mean size, so a lack of growth, or etching, may be false even where they agree. This model missed our pass mark against published processes (70% of each outcome right, and temperatures within 50 K, better than guessing their median and 75% in order). So did an earlier version, whose cases guided its changes. It ran at its own doses, on flat faces, and is fitted to no case, but wasn't built blind to any. Growth counted, self-limited or not, at any temperature that the paper tried, unless one foreign solid stayed favoured. The figures are rev-vdW-DF2's. Its new cases are too few for a pass. Of 6 processes that grew the metal, it grew it in 3, but all of those are just old cases with one more dose. In 6 that grew an oxide or a nitride, it grew no metal, but nothing else either. For 7 precursors, its temperatures of decomposition were a mean 219 K from the published ones (42% of the absolute temperature; +162 K with its sign), or 120 K (23%; +40 K) if their carbon can become graphite, against 85 K for guessing their median. Many of the published ones are only upper bounds, and one is disputed. On the old cases, which are no test of the changes, it grew the metal in 19 of the 24 that did (RPBE in 4, and rev-vdW-DF2 in 2 if every adsorbate crowds every other), and wrongly in 3 of the 11 that didn't. It was off by 78 K (16%; +58 K) in 18 lowest reported temperatures of growth, against 47 K for guessing, and by 267 K (50%; +255 K) in 8 of decomposition, or 126 K (24%; +37 K) with graphite, against 86 K. Temperatures outside 50 to 650 °C count as those ends, and without graphite 9 of the 15 precursors didn't decompose below 650 °C. Most of the processes that grew the metal burn the ligands of Ru, Rh or Ir, and none confirms the model's growth from a chloride, or of a silicide or an aluminide. The model also missed our pass mark on published processes for Co, Cu, Ni, Pt, W and four nitrides, with no silicide or aluminide among them. They were listed beforehand, but the model was then changed after runs on closely related cycles, and a few weren't calculated. In rev-vdW-DF2 it grew the metal in 13 of 15 that did (7 if every adsorbate crowds every other, and 4 in RPBE), though two of those were only a Cu precursor's own decomposition. The count stayed at 13 until more of nitrogen's steps were added, which made it 14, but that came after these results had been seen, so the gain is no test. It grew the metal in just 2 of 12 more that had been set aside as poorer tests. It grew a conducting nitride in 2 of 10 that did, and only from 450 °C. Of 28 that gave an oxide, another nitride or nothing, it wrongly grew the conductor in 11 (4 with that crowding), and nothing in 14. With O₂ or O₃ as the only co-reactant, all 12 processes of Co, Cu, Ni and W really gave oxides, but it gave the metal in 7. It was off by a mean 122 K (23% of the absolute temperature; +89 K with its sign) in 11 lowest reported temperatures of growth, most of all on the nitrides, against 79 K for guessing their median. In 11 temperatures of decomposition, many only bounds and none on Cu or Ni, it was off by 264 K (51%; +264 K), or 135 K (26%; +84 K) with graphite, against 66 K. Those figures count as 650 °C the 2 that didn't grow below that, and the 7 that didn't decompose (1 with graphite)."], "members": [{"member": "Rh(C2H4)2(acac)", "note": "No temperature can be given in RPBE. The precursor's carbon has no sink in the model's main runs, so any that stays shuts the face, and limits the growth by assumption. A lack of deposition by the precursor alone, or a window's upper end, is therefore no sign that it's stable. Only bare C atoms and chains become graphite, so any other fragments can jam the face, and delay that by over 100 K.", "rev-vdW-DF2": 423.0, "r²SCAN+rVV10": 448.0, "optB88-vdW": 423.0}, {"member": "Rh(C2H4)2Cp", "note": "No temperature can be given in RPBE. The precursor's carbon has no sink in the model's main runs, so any that stays shuts the face, and limits the growth by assumption. A lack of deposition by the precursor alone, or a window's upper end, is therefore no sign that it's stable. In the other limit, if its carbon can also become graphite with no barrier, which may be too easy, the precursor alone first goes on depositing at 350 °C in rev-vdW-DF2. Only bare C atoms and chains become graphite, so any other fragments can jam the face, and delay that by over 100 K.", "rev-vdW-DF2": 623.0, "r²SCAN+rVV10": 648.0, "optB88-vdW": 648.0}, {"member": "Rh(CH2CHCH2)(CO)2", "note": "The precursor's carbon has no sink in the model's main runs, so any that stays shuts the face, and limits the growth by assumption. A lack of deposition by the precursor alone, or a window's upper end, is therefore no sign that it's stable. In the other limit, if its carbon can also become graphite with no barrier, which may be too easy, the precursor alone first goes on depositing at 200 °C in rev-vdW-DF2. Only bare C atoms and chains become graphite, so any other fragments can jam the face, and delay that by over 100 K.", "rev-vdW-DF2": 473.0, "r²SCAN+rVV10": 498.0, "optB88-vdW": 448.0, "RPBE": 448.0}, {"member": "Rh(CH2CHCH2)3", "note": "As the precursor lands, a ligand already lets go of much of its hold on the metal, so its binding includes that, and its first barriers aren't those of the whole molecule. Whether a search finds such a form is partly chance, and can make similar precursors' binding differ by over 2 eV. The precursor's carbon has no sink in the model's main runs, so any that stays shuts the face, and limits the growth by assumption. A lack of deposition by the precursor alone, or a window's upper end, is therefore no sign that it's stable. Only bare C atoms and chains become graphite, so any other fragments can jam the face, and delay that by over 100 K.", "rev-vdW-DF2": 448.0, "r²SCAN+rVV10": 473.0, "optB88-vdW": 448.0, "RPBE": 423.0}, {"member": "Rh(CH2CHCHCH2)Cp", "note": "As the precursor lands, a ligand already lets go of much of its hold on the metal, so its binding includes that, and its first barriers aren't those of the whole molecule. Whether a search finds such a form is partly chance, and can make similar precursors' binding differ by over 2 eV. The precursor's carbon has no sink in the model's main runs, so any that stays shuts the face, and limits the growth by assumption. A lack of deposition by the precursor alone, or a window's upper end, is therefore no sign that it's stable. In the other limit, if its carbon can also become graphite with no barrier, which may be too easy, the precursor alone first goes on depositing at 450 °C in rev-vdW-DF2. Only bare C atoms and chains become graphite, so any other fragments can jam the face, and delay that by over 100 K.", "rev-vdW-DF2": 723.0, "r²SCAN+rVV10": 773.0, "optB88-vdW": 723.0, "RPBE": 648.0}, {"member": "Rh(EtCp)(CO)2", "note": "With shared crowding, 498 K. The precursor's carbon has no sink in the model's main runs, so any that stays shuts the face, and limits the growth by assumption. A lack of deposition by the precursor alone, or a window's upper end, is therefore no sign that it's stable. In the other limit, if its carbon can also become graphite with no barrier, which may be too easy, the precursor alone first goes on depositing at 325 °C in rev-vdW-DF2. Only bare C atoms and chains become graphite, so any other fragments can jam the face, and delay that by over 100 K.", "rev-vdW-DF2": 598.0, "r²SCAN+rVV10": 648.0, "optB88-vdW": 498.0, "RPBE": 348.0}, {"member": "Rh(EtCp)(chd)", "note": "No temperature can be given in RPBE. The precursor's carbon has no sink in the model's main runs, so any that stays shuts the face, and limits the growth by assumption. A lack of deposition by the precursor alone, or a window's upper end, is therefore no sign that it's stable. In the other limit, if its carbon can also become graphite with no barrier, which may be too easy, the precursor alone first goes on depositing at 325 °C in rev-vdW-DF2. Only bare C atoms and chains become graphite, so any other fragments can jam the face, and delay that by over 100 K.", "rev-vdW-DF2": 598.0, "r²SCAN+rVV10": 623.0, "optB88-vdW": 598.0}, {"member": "Rh(EtCp)(cod)", "note": "No temperature can be given in RPBE. The precursor's carbon has no sink in the model's main runs, so any that stays shuts the face, and limits the growth by assumption. A lack of deposition by the precursor alone, or a window's upper end, is therefore no sign that it's stable. In the other limit, if its carbon can also become graphite with no barrier, which may be too easy, the precursor alone first goes on depositing at 325 °C in rev-vdW-DF2. Only bare C atoms and chains become graphite, so any other fragments can jam the face, and delay that by over 100 K.", "rev-vdW-DF2": 598.0, "r²SCAN+rVV10": 623.0, "optB88-vdW": 623.0}, {"member": "Rh(Me-amd)(CO)2", "note": "That run has only the shared steps, and may crowd the precursor's own O, N or Si differently, so either result may be false. The precursor's carbon has no sink in the model's main runs, so any that stays shuts the face, and limits the growth by assumption. A lack of deposition by the precursor alone, or a window's upper end, is therefore no sign that it's stable. In the other limit, if its carbon can also become graphite with no barrier, which may be too easy, the precursor alone first goes on depositing at 275 °C in rev-vdW-DF2. Only bare C atoms and chains become graphite, so any other fragments can jam the face, and delay that by over 100 K.", "rev-vdW-DF2": 548.0, "r²SCAN+rVV10": 573.0, "optB88-vdW": 548.0, "RPBE": 373.0}, {"member": "Rh(MeCp)(chd)", "note": "No temperature can be given in RPBE. The precursor's carbon has no sink in the model's main runs, so any that stays shuts the face, and limits the growth by assumption. A lack of deposition by the precursor alone, or a window's upper end, is therefore no sign that it's stable. In the other limit, if its carbon can also become graphite with no barrier, which may be too easy, the precursor alone first goes on depositing at 375 °C in rev-vdW-DF2. Only bare C atoms and chains become graphite, so any other fragments can jam the face, and delay that by over 100 K.", "rev-vdW-DF2": 648.0, "r²SCAN+rVV10": 673.0, "optB88-vdW": 648.0}, {"member": "Rh(acac)(CO)2", "note": "The precursor's carbon has no sink in the model's main runs, so any that stays shuts the face, and limits the growth by assumption. A lack of deposition by the precursor alone, or a window's upper end, is therefore no sign that it's stable. Only bare C atoms and chains become graphite, so any other fragments can jam the face, and delay that by over 100 K.", "rev-vdW-DF2": 423.0, "r²SCAN+rVV10": 448.0, "optB88-vdW": 423.0, "RPBE": 423.0}, {"member": "Rh(acac)(cod)", "note": "No temperature can be given in RPBE. The precursor's carbon has no sink in the model's main runs, so any that stays shuts the face, and limits the growth by assumption. A lack of deposition by the precursor alone, or a window's upper end, is therefore no sign that it's stable. In the other limit, if its carbon can also become graphite with no barrier, which may be too easy, the precursor alone first goes on depositing at 375 °C in rev-vdW-DF2. Only bare C atoms and chains become graphite, so any other fragments can jam the face, and delay that by over 100 K.", "rev-vdW-DF2": 648.0, "r²SCAN+rVV10": 673.0, "optB88-vdW": 723.0}, {"member": "Rh(acac)3", "note": "No temperature can be given in RPBE. The precursor's carbon has no sink in the model's main runs, so any that stays shuts the face, and limits the growth by assumption. A lack of deposition by the precursor alone, or a window's upper end, is therefore no sign that it's stable. In the other limit, if its carbon can also become graphite with no barrier, which may be too easy, the precursor alone first goes on depositing at 225 °C in rev-vdW-DF2. Only bare C atoms and chains become graphite, so any other fragments can jam the face, and delay that by over 100 K.", "rev-vdW-DF2": 498.0, "r²SCAN+rVV10": 498.0, "optB88-vdW": 473.0}, {"member": "Rh(cod)Cp", "note": "No temperature can be given in RPBE. The precursor's carbon has no sink in the model's main runs, so any that stays shuts the face, and limits the growth by assumption. A lack of deposition by the precursor alone, or a window's upper end, is therefore no sign that it's stable. In the other limit, if its carbon can also become graphite with no barrier, which may be too easy, the precursor alone first goes on depositing at 375 °C in rev-vdW-DF2. Only bare C atoms and chains become graphite, so any other fragments can jam the face, and delay that by over 100 K.", "rev-vdW-DF2": 648.0, "r²SCAN+rVV10": 673.0, "optB88-vdW": 673.0}, {"member": "Rh(hfac)(CO)2", "note": "No temperature can be given in rev-vdW-DF2, r²SCAN+rVV10, optB88-vdW and RPBE. The precursor's carbon has no sink in the model's main runs, so any that stays shuts the face, and limits the growth by assumption. A lack of deposition by the precursor alone, or a window's upper end, is therefore no sign that it's stable. In the other limit, if its carbon can also become graphite with no barrier, which may be too easy, the precursor alone still stops up to 650 °C in rev-vdW-DF2. Other residues, or fragments that don't reach bare C, can still shut the face, so that is no sign of stability either."}, {"member": "RhCp(CO)2", "note": "The precursor's carbon has no sink in the model's main runs, so any that stays shuts the face, and limits the growth by assumption. A lack of deposition by the precursor alone, or a window's upper end, is therefore no sign that it's stable. In the other limit, if its carbon can also become graphite with no barrier, which may be too easy, the precursor alone first goes on depositing at 400 °C in rev-vdW-DF2. Only bare C atoms and chains become graphite, so any other fragments can jam the face, and delay that by over 100 K.", "rev-vdW-DF2": 673.0, "r²SCAN+rVV10": 673.0, "optB88-vdW": 673.0, "RPBE": 598.0}, {"member": "RhH(CO)4", "note": "Perhaps lower in optB88-vdW and RPBE. The precursor's carbon has no sink in the model's main runs, so any that stays shuts the face, and limits the growth by assumption. A lack of deposition by the precursor alone, or a window's upper end, is therefore no sign that it's stable. In the other limit, if its carbon can also become graphite with no barrier, which may be too easy, the precursor alone first goes on depositing at 75 °C in rev-vdW-DF2. Only bare C atoms and chains become graphite, so any other fragments can jam the face, and delay that by over 100 K.", "rev-vdW-DF2": 348.0, "r²SCAN+rVV10": 373.0}, {"member": "[RhCl(CO)2]2", "note": "The precursor's carbon has no sink in the model's main runs, so any that stays shuts the face, and limits the growth by assumption. A lack of deposition by the precursor alone, or a window's upper end, is therefore no sign that it's stable. In the other limit, if its carbon can also become graphite with no barrier, which may be too easy, the precursor alone first goes on depositing at 250 °C in rev-vdW-DF2. Only bare C atoms and chains become graphite, so any other fragments can jam the face, and delay that by over 100 K. RhCl3 (which is assumed to be as volatile as RhI3) leaves as fast as its vapour pressure in the model allows at 475 to 650 °C in rev-vdW-DF2; 550 to 650 °C in r²SCAN+rVV10; 525 to 650 °C in optB88-vdW. That rate is an upper bound, and the pressure can be several powers of ten off, so any etching, onset or end of growth there is unsure.", "rev-vdW-DF2": 523.0, "r²SCAN+rVV10": 573.0, "optB88-vdW": 523.0, "RPBE": 423.0}]}, {"quantity": "the width of the film's window of self-limited growth up to 400 °C, in K (25 for each temperature in it)", "methods_and_checks": ["Our own mean-field simulations of thermal ALD on one face of the film, every 25 °C from 50 to 650 °C, with rate constants from plane-wave DFT: rev-vdW-DF2's structures and vibrations, and each functional's single points. Doses are 10 Pa of the precursor for 2 s and 100 Pa of each co-reactant for 10 s. optB88-vdW is close kin to rev-vdW-DF2, and RPBE has no dispersion, which can give a molecule a false barrier to landing. The model has only the film's own surface and buries free carbon only where a quantity says so, so it can miss the decomposition that ends a real window. It assumes that by-products never return, so that an uphill cycle can run, that a dose of Si or B limits itself, and that just one layer of a compound film can react in a cycle, and mixes freely. It also assumes that H and a co-reactant's own species don't crowd the precursor's, though in DFT's layers they do. Many windows rest on that, so a note gives rev-vdW-DF2's value with shared crowding where it differs. Each cycle has its own list of steps, whose choice can change a carbon-bearing precursor's growth hundreds of times, and decide whether there is any. A full layer can jam, since a step's products need their whole size in it, which can give a false lack of growth. Growth can be very sensitive to those sizes: making one residue 7% smaller cut one cycle's a hundredfold, and giving fragments that differ only in H their own sizes, in place of one, moved some onsets by over 200 K, in several functionals alike. Growth counts as the film's where it's near its composition, the precursor doesn't go on depositing with its residues, and no one foreign solid stays favoured, with over one atom a nm² of its foreign elements on the face, through all the doses (in unlimited growth, the precursor's) of the last cycle, or of most of the last ones where they swing. One usually is after some dose, so a real film may be impure. Growth doesn't count as self-limited where a longer dose of the precursor, or of a co-reactant with Al or Zn, was found to raise the deposit steeply, to several layers. All four functionals put every checked deposition from a halide, a carbonyl or RuO4 too far uphill, by about half of its enthalpy's mean size, so a lack of growth, or etching, may be false even where they agree. This model missed our pass mark against published processes (70% of each outcome right, and temperatures within 50 K, better than guessing their median and 75% in order). So did an earlier version, whose cases guided its changes. It ran at its own doses, on flat faces, and is fitted to no case, but wasn't built blind to any. Growth counted, self-limited or not, at any temperature that the paper tried, unless one foreign solid stayed favoured. The figures are rev-vdW-DF2's. Its new cases are too few for a pass. Of 6 processes that grew the metal, it grew it in 3, but all of those are just old cases with one more dose. In 6 that grew an oxide or a nitride, it grew no metal, but nothing else either. For 7 precursors, its temperatures of decomposition were a mean 219 K from the published ones (42% of the absolute temperature; +162 K with its sign), or 120 K (23%; +40 K) if their carbon can become graphite, against 85 K for guessing their median. Many of the published ones are only upper bounds, and one is disputed. On the old cases, which are no test of the changes, it grew the metal in 19 of the 24 that did (RPBE in 4, and rev-vdW-DF2 in 2 if every adsorbate crowds every other), and wrongly in 3 of the 11 that didn't. It was off by 78 K (16%; +58 K) in 18 lowest reported temperatures of growth, against 47 K for guessing, and by 267 K (50%; +255 K) in 8 of decomposition, or 126 K (24%; +37 K) with graphite, against 86 K. Temperatures outside 50 to 650 °C count as those ends, and without graphite 9 of the 15 precursors didn't decompose below 650 °C. Most of the processes that grew the metal burn the ligands of Ru, Rh or Ir, and none confirms the model's growth from a chloride, or of a silicide or an aluminide. The model also missed our pass mark on published processes for Co, Cu, Ni, Pt, W and four nitrides, with no silicide or aluminide among them. They were listed beforehand, but the model was then changed after runs on closely related cycles, and a few weren't calculated. In rev-vdW-DF2 it grew the metal in 13 of 15 that did (7 if every adsorbate crowds every other, and 4 in RPBE), though two of those were only a Cu precursor's own decomposition. The count stayed at 13 until more of nitrogen's steps were added, which made it 14, but that came after these results had been seen, so the gain is no test. It grew the metal in just 2 of 12 more that had been set aside as poorer tests. It grew a conducting nitride in 2 of 10 that did, and only from 450 °C. Of 28 that gave an oxide, another nitride or nothing, it wrongly grew the conductor in 11 (4 with that crowding), and nothing in 14. With O₂ or O₃ as the only co-reactant, all 12 processes of Co, Cu, Ni and W really gave oxides, but it gave the metal in 7. It was off by a mean 122 K (23% of the absolute temperature; +89 K with its sign) in 11 lowest reported temperatures of growth, most of all on the nitrides, against 79 K for guessing their median. In 11 temperatures of decomposition, many only bounds and none on Cu or Ni, it was off by 264 K (51%; +264 K), or 135 K (26%; +84 K) with graphite, against 66 K. Those figures count as 650 °C the 2 that didn't grow below that, and the 7 that didn't decompose (1 with graphite)."], "members": [{"member": "Rh(C2H4)2(acac)", "note": "With shared crowding, 225 K. The precursor's own deposition leaves 25 K of rev-vdW-DF2's window if its carbon can also become graphite with no barrier. At 275 °C rev-vdW-DF2 favours solid C after Rh(C2H4)2(acac), by 1.03 eV an atom; and C after NH3, by 0.94 eV an atom. The model keeps such atoms on top, for another dose to remove, so a real film may be less pure, or that solid. The precursor's carbon has no sink in the model's main runs, so any that stays shuts the face, and limits the growth by assumption. A lack of deposition by the precursor alone, or a window's upper end, is therefore no sign that it's stable. Only bare C atoms and chains become graphite, so any other fragments can jam the face, and delay that by over 100 K.", "rev-vdW-DF2": 275.0, "r²SCAN+rVV10": 250.0, "optB88-vdW": 250.0, "RPBE": 0.0}, {"member": "Rh(C2H4)2Cp", "note": "With shared crowding, 100 K. The precursor's own deposition leaves 75 K of rev-vdW-DF2's window if its carbon can also become graphite with no barrier. At 350 °C rev-vdW-DF2 favours solid C after Rh(C2H4)2Cp, by 0.92 eV an atom; and C after NH3, by 0.55 eV an atom. The model keeps such atoms on top, for another dose to remove, so a real film may be less pure, or that solid. The precursor's carbon has no sink in the model's main runs, so any that stays shuts the face, and limits the growth by assumption. A lack of deposition by the precursor alone, or a window's upper end, is therefore no sign that it's stable. In the other limit, if its carbon can also become graphite with no barrier, which may be too easy, the precursor alone first goes on depositing at 350 °C in rev-vdW-DF2. Only bare C atoms and chains become graphite, so any other fragments can jam the face, and delay that by over 100 K. At 200 °C in r²SCAN+rVV10 the cycles don't settle, but swing, and their mean is given. Such swings need the model's uniform layer, and may not be real.", "r²SCAN+rVV10": 225.0, "RPBE": 0.0}, {"member": "Rh(CH2CHCH2)(CO)2", "note": "The precursor's own deposition leaves 75 K of rev-vdW-DF2's window if its carbon can also become graphite with no barrier. At 200 °C rev-vdW-DF2 favours solid C after Rh(CH2CHCH2)(CO)2, by 1.19 eV an atom; and C after NH3, by 1.06 eV an atom. The model keeps such atoms on top, for another dose to remove, so a real film may be less pure, or that solid. The precursor's carbon has no sink in the model's main runs, so any that stays shuts the face, and limits the growth by assumption. A lack of deposition by the precursor alone, or a window's upper end, is therefore no sign that it's stable. In the other limit, if its carbon can also become graphite with no barrier, which may be too easy, the precursor alone first goes on depositing at 200 °C in rev-vdW-DF2. Only bare C atoms and chains become graphite, so any other fragments can jam the face, and delay that by over 100 K."}, {"member": "Rh(CH2CHCH2)3", "note": "With shared crowding, 375 K. The precursor's own deposition leaves 75 K of rev-vdW-DF2's window if its carbon can also become graphite with no barrier. At 250 °C rev-vdW-DF2 favours solid C after Rh(CH2CHCH2)3, by 1.16 eV an atom; and C after NH3, by 1.05 eV an atom. The model keeps such atoms on top, for another dose to remove, so a real film may be less pure, or that solid. As the precursor lands, a ligand already lets go of much of its hold on the metal, so its binding includes that, and its first barriers aren't those of the whole molecule. Whether a search finds such a form is partly chance, and can make similar precursors' binding differ by over 2 eV. The precursor's carbon has no sink in the model's main runs, so any that stays shuts the face, and limits the growth by assumption. A lack of deposition by the precursor alone, or a window's upper end, is therefore no sign that it's stable. Only bare C atoms and chains become graphite, so any other fragments can jam the face, and delay that by over 100 K.", "rev-vdW-DF2": 325.0, "r²SCAN+rVV10": 375.0, "optB88-vdW": 225.0}, {"member": "Rh(CH2CHCHCH2)Cp", "note": "With shared crowding, 200 K. At 350 °C rev-vdW-DF2 favours solid C after Rh(CH2CHCHCH2)Cp, by 0.97 eV an atom; and C after NH3, by 0.96 eV an atom. The model keeps such atoms on top, for another dose to remove, so a real film may be less pure, or that solid. As the precursor lands, a ligand already lets go of much of its hold on the metal, so its binding includes that, and its first barriers aren't those of the whole molecule. Whether a search finds such a form is partly chance, and can make similar precursors' binding differ by over 2 eV. The precursor's carbon has no sink in the model's main runs, so any that stays shuts the face, and limits the growth by assumption. A lack of deposition by the precursor alone, or a window's upper end, is therefore no sign that it's stable. In the other limit, if its carbon can also become graphite with no barrier, which may be too easy, the precursor alone first goes on depositing at 450 °C in rev-vdW-DF2. Only bare C atoms and chains become graphite, so any other fragments can jam the face, and delay that by over 100 K. ", "optB88-vdW": 100.0}, {"member": "Rh(EtCp)(CO)2", "note": "With shared crowding, 75 K. The precursor's own deposition leaves 75 K of rev-vdW-DF2's window if its carbon can also become graphite with no barrier. At 350 °C rev-vdW-DF2 favours solid C after Rh(EtCp)(CO)2, by 0.94 eV an atom; and C after NH3, by 0.93 eV an atom. The model keeps such atoms on top, for another dose to remove, so a real film may be less pure, or that solid. The precursor's carbon has no sink in the model's main runs, so any that stays shuts the face, and limits the growth by assumption. A lack of deposition by the precursor alone, or a window's upper end, is therefore no sign that it's stable. In the other limit, if its carbon can also become graphite with no barrier, which may be too easy, the precursor alone first goes on depositing at 325 °C in rev-vdW-DF2. Only bare C atoms and chains become graphite, so any other fragments can jam the face, and delay that by over 100 K.", "r²SCAN+rVV10": 225.0, "RPBE": 0.0}, {"member": "Rh(EtCp)(chd)", "note": "With shared crowding, 100 K. The precursor's own deposition leaves 25 K of rev-vdW-DF2's window if its carbon can also become graphite with no barrier. At 350 °C rev-vdW-DF2 favours solid C after Rh(EtCp)(chd), by 0.81 eV an atom; and C after NH3, by 0.78 eV an atom. The model keeps such atoms on top, for another dose to remove, so a real film may be less pure, or that solid. The precursor's carbon has no sink in the model's main runs, so any that stays shuts the face, and limits the growth by assumption. A lack of deposition by the precursor alone, or a window's upper end, is therefore no sign that it's stable. In the other limit, if its carbon can also become graphite with no barrier, which may be too easy, the precursor alone first goes on depositing at 325 °C in rev-vdW-DF2. Only bare C atoms and chains become graphite, so any other fragments can jam the face, and delay that by over 100 K.", "RPBE": 0.0}, {"member": "Rh(EtCp)(cod)", "note": "With shared crowding, 25 K. The precursor's own deposition leaves 50 K of rev-vdW-DF2's window if its carbon can also become graphite with no barrier. At 375 °C rev-vdW-DF2 favours solid C after Rh(EtCp)(cod), by 0.82 eV an atom; and C after NH3, by 0.72 eV an atom. The model keeps such atoms on top, for another dose to remove, so a real film may be less pure, or that solid. The precursor's carbon has no sink in the model's main runs, so any that stays shuts the face, and limits the growth by assumption. A lack of deposition by the precursor alone, or a window's upper end, is therefore no sign that it's stable. In the other limit, if its carbon can also become graphite with no barrier, which may be too easy, the precursor alone first goes on depositing at 325 °C in rev-vdW-DF2. Only bare C atoms and chains become graphite, so any other fragments can jam the face, and delay that by over 100 K. At 225 to 250 °C in r²SCAN+rVV10; 250 °C in optB88-vdW the cycles don't settle, but swing, and their mean is given. Such swings need the model's uniform layer, and may not be real.", "rev-vdW-DF2": 100.0, "optB88-vdW": 75.0, "RPBE": 0.0}, {"member": "Rh(Me-amd)(CO)2", "note": "With shared crowding, 25 K. The precursor's own deposition leaves 25 K of rev-vdW-DF2's window if its carbon can also become graphite with no barrier. The model keeps such atoms on top, for another dose to remove, so a real film may be less pure, or that solid. That run has only the shared steps, and may crowd the precursor's own O, N or Si differently, so either result may be false. The precursor's carbon has no sink in the model's main runs, so any that stays shuts the face, and limits the growth by assumption. A lack of deposition by the precursor alone, or a window's upper end, is therefore no sign that it's stable. In the other limit, if its carbon can also become graphite with no barrier, which may be too easy, the precursor alone first goes on depositing at 275 °C in rev-vdW-DF2. Only bare C atoms and chains become graphite, so any other fragments can jam the face, and delay that by over 100 K. Only thresholds tell the two apart, so it may still rise in step with the dose."}, {"member": "Rh(MeCp)(chd)", "note": "With shared crowding, 25 K. The precursor's own deposition leaves 0 K of rev-vdW-DF2's window if its carbon can also become graphite with no barrier. At 400 °C rev-vdW-DF2 favours solid C after Rh(MeCp)(chd), by 1.04 eV an atom. The model keeps such atoms on top, for another dose to remove, so a real film may be less pure, or that solid. The precursor's carbon has no sink in the model's main runs, so any that stays shuts the face, and limits the growth by assumption. A lack of deposition by the precursor alone, or a window's upper end, is therefore no sign that it's stable. In the other limit, if its carbon can also become graphite with no barrier, which may be too easy, the precursor alone first goes on depositing at 375 °C in rev-vdW-DF2. Only bare C atoms and chains become graphite, so any other fragments can jam the face, and delay that by over 100 K.", "r²SCAN+rVV10": 100.0, "RPBE": 0.0}, {"member": "Rh(acac)(CO)2", "note": "With shared crowding, 100 K. The precursor's own deposition leaves 25 K of rev-vdW-DF2's window if its carbon can also become graphite with no barrier. At 225 °C rev-vdW-DF2 favours solid C after Rh(acac)(CO)2, by 1.14 eV an atom; and C after NH3, by 1.14 eV an atom. The model keeps such atoms on top, for another dose to remove, so a real film may be less pure, or that solid. The precursor's carbon has no sink in the model's main runs, so any that stays shuts the face, and limits the growth by assumption. A lack of deposition by the precursor alone, or a window's upper end, is therefore no sign that it's stable. Only bare C atoms and chains become graphite, so any other fragments can jam the face, and delay that by over 100 K.", "RPBE": 0.0}, {"member": "Rh(acac)(cod)", "note": "With shared crowding, 25 K. The precursor's own deposition leaves 25 K of rev-vdW-DF2's window if its carbon can also become graphite with no barrier. At 375 °C rev-vdW-DF2 favours solid C after Rh(acac)(cod), by 0.91 eV an atom. The model keeps such atoms on top, for another dose to remove, so a real film may be less pure, or that solid. The precursor's carbon has no sink in the model's main runs, so any that stays shuts the face, and limits the growth by assumption. A lack of deposition by the precursor alone, or a window's upper end, is therefore no sign that it's stable. In the other limit, if its carbon can also become graphite with no barrier, which may be too easy, the precursor alone first goes on depositing at 375 °C in rev-vdW-DF2. Only bare C atoms and chains become graphite, so any other fragments can jam the face, and delay that by over 100 K. At 225 to 250 °C in optB88-vdW the cycles don't settle, but swing, and their mean is given. Such swings need the model's uniform layer, and may not be real.", "rev-vdW-DF2": 75.0, "RPBE": 0.0}, {"member": "Rh(acac)3", "note": "With shared crowding, 200 K. The precursor's own deposition leaves 25 K of rev-vdW-DF2's window if its carbon can also become graphite with no barrier. The model keeps such atoms on top, for another dose to remove, so a real film may be less pure, or that solid. The precursor's carbon has no sink in the model's main runs, so any that stays shuts the face, and limits the growth by assumption. A lack of deposition by the precursor alone, or a window's upper end, is therefore no sign that it's stable. In the other limit, if its carbon can also become graphite with no barrier, which may be too easy, the precursor alone first goes on depositing at 225 °C in rev-vdW-DF2. Only bare C atoms and chains become graphite, so any other fragments can jam the face, and delay that by over 100 K.", "rev-vdW-DF2": 225.0, "r²SCAN+rVV10": 200.0, "optB88-vdW": 250.0, "RPBE": 0.0}, {"member": "Rh(cod)Cp", "note": "With shared crowding, 75 K. The precursor's own deposition leaves 75 K of rev-vdW-DF2's window if its carbon can also become graphite with no barrier. At 350 °C rev-vdW-DF2 favours solid C after Rh(cod)Cp, by 1.00 eV an atom; and C after NH3, by 0.87 eV an atom. The model keeps such atoms on top, for another dose to remove, so a real film may be less pure, or that solid. The precursor's carbon has no sink in the model's main runs, so any that stays shuts the face, and limits the growth by assumption. A lack of deposition by the precursor alone, or a window's upper end, is therefore no sign that it's stable. In the other limit, if its carbon can also become graphite with no barrier, which may be too easy, the precursor alone first goes on depositing at 375 °C in rev-vdW-DF2. Only bare C atoms and chains become graphite, so any other fragments can jam the face, and delay that by over 100 K. Such swings need the model's uniform layer, and may not be real.", "r²SCAN+rVV10": 200.0, "optB88-vdW": 100.0, "RPBE": 0.0}, {"member": "Rh(hfac)(CO)2", "note": "The model keeps such atoms on top, for another dose to remove, so a real film may be less pure, or that solid. The precursor's carbon has no sink in the model's main runs, so any that stays shuts the face, and limits the growth by assumption. A lack of deposition by the precursor alone, or a window's upper end, is therefore no sign that it's stable. In the other limit, if its carbon can also become graphite with no barrier, which may be too easy, the precursor alone still stops up to 650 °C in rev-vdW-DF2. Other residues, or fragments that don't reach bare C, can still shut the face, so that is no sign of stability either. Such swings need the model's uniform layer, and may not be real.", "rev-vdW-DF2": 250.0, "r²SCAN+rVV10": 250.0, "optB88-vdW": 225.0}, {"member": "RhCl3", "note": "In rev-vdW-DF2, if it is as volatile as RhI3, RhCl3's dose is over 10,000 times its vapour pressure at 50 to 575 °C, so it would probably just condense there. The model doesn't let it, so any growth there may be false.", "r²SCAN+rVV10": 200.0, "optB88-vdW": 200.0}, {"member": "RhCp(CO)2", "note": "With shared crowding, 100 K. At 350 °C rev-vdW-DF2 favours solid C after RhCp(CO)2, by 1.09 eV an atom; and C after NH3, by 0.97 eV an atom. The model keeps such atoms on top, for another dose to remove, so a real film may be less pure, or that solid. The precursor's carbon has no sink in the model's main runs, so any that stays shuts the face, and limits the growth by assumption. A lack of deposition by the precursor alone, or a window's upper end, is therefore no sign that it's stable. In the other limit, if its carbon can also become graphite with no barrier, which may be too easy, the precursor alone first goes on depositing at 400 °C in rev-vdW-DF2. Only bare C atoms and chains become graphite, so any other fragments can jam the face, and delay that by over 100 K. ", "r²SCAN+rVV10": 250.0, "optB88-vdW": 100.0}, {"member": "RhF6", "note": "With shared crowding, 225 K. At 275 °C rev-vdW-DF2 favours solid RhF3 after RhF6, by 0.70 eV an atom. The model keeps such atoms on top, for another dose to remove, so a real film may be less pure, or that solid. That rate is an upper bound, and the pressure can be several powers of ten off, so any etching, onset or end of growth there is unsure. Up to 400 °C the film is etched as RhF4 in only some functionals (350 to 375 °C in RPBE), so that may be their error. Up to 400 °C the film is etched as RhF5 in only some functionals (400 °C in RPBE), so that may be their error. Near or below the simulated amounts of F*, DFT's layers rebuild the face or react, so their saturation is unsure, and a real face may go on reacting.", "optB88-vdW": 350.0, "RPBE": 75.0}, {"member": "RhH(CO)4", "note": "The precursor's carbon has no sink in the model's main runs, so any that stays shuts the face, and limits the growth by assumption. A lack of deposition by the precursor alone, or a window's upper end, is therefore no sign that it's stable. In the other limit, if its carbon can also become graphite with no barrier, which may be too easy, the precursor alone first goes on depositing at 75 °C in rev-vdW-DF2. Only bare C atoms and chains become graphite, so any other fragments can jam the face, and delay that by over 100 K.", "RPBE": 0.0}, {"member": "RhH(PF3)4", "note": "With shared crowding, 25 K. ", "rev-vdW-DF2": 0.0, "r²SCAN+rVV10": 0.0, "optB88-vdW": 0.0, "RPBE": 0.0}, {"member": "[RhCl(CO)2]2", "note": "The precursor's carbon has no sink in the model's main runs, so any that stays shuts the face, and limits the growth by assumption. A lack of deposition by the precursor alone, or a window's upper end, is therefore no sign that it's stable. In the other limit, if its carbon can also become graphite with no barrier, which may be too easy, the precursor alone first goes on depositing at 250 °C in rev-vdW-DF2. Only bare C atoms and chains become graphite, so any other fragments can jam the face, and delay that by over 100 K. RhCl3 (which is assumed to be as volatile as RhI3) leaves as fast as its vapour pressure in the model allows at 475 to 650 °C in rev-vdW-DF2; 550 to 650 °C in r²SCAN+rVV10; 525 to 650 °C in optB88-vdW. That rate is an upper bound, and the pressure can be several powers of ten off, so any etching, onset or end of growth there is unsure.", "rev-vdW-DF2": 200.0, "r²SCAN+rVV10": 200.0, "optB88-vdW": 200.0}, {"member": "[RhCl(PF3)2]2", "note": "RhCl3 (which is assumed to be as volatile as RhI3) leaves as fast as its vapour pressure in the model allows at 550 to 625 °C in r²SCAN+rVV10; 525 °C in optB88-vdW. That rate is an upper bound, and the pressure can be several powers of ten off, so any etching, onset or end of growth there is unsure.", "optB88-vdW": 250.0}]}]}